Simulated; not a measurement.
{"formula": "Cs3Ga4Al5", "space_group": "I-4m2", "property": "Bader charges", "method": {"name": "r²SCAN, with Bader's analysis of the density", "program": "our DFT code", "known_error": "In our tests on over 100 crystals, our DFT code's and VASP's mean charges of an element differed by 0.01 e in the median, and by about 0.3 e at most, in perchlorates, where our DFT code's match a calculation with all the electrons."}, "notes": ["Sites are numbered by element in the order of the structure's list, and are given only where an element's atoms differ by 0.05 e or more.", "A Bader charge is not an oxidation state: in a salt it's usually smaller, and in an alloy it also counts how the atoms share the space.", "Our own script averages the atoms' charges, and gives any maximum of the density on a bond between two like atoms of a non-metal or metalloid to those atoms."], "caution": "The crystal's structure or ground state is in some doubt; see the notes after the results.", "structure": {"cell": {"a": 6.469, "c": 15.398}, "sites": [["Cs", "2a", 0, 0, 0], ["Cs", "4f", 0, 0.5, 0.1259], ["Ga", "8i", 0.3097, 0, 0.3887], ["Al", "2b", 0, 0, 0.5], ["Al", "8i", 0.2137, 0, 0.2229]], "relaxed_in": "r²SCAN", "starting_structure": "a guess, made by putting other elements into another crystal's structure, and relaxing or resizing it with learned potentials"}, "values": {"mean_charges_e": {"Cs": 0.66, "Ga": -1.03, "Al": 0.43}, "charges_of_unlike_sites_e": {"Al1": 1.18, "Al2": 0.24}, "mean_basin_volumes_Å3": {"Cs": 33.9, "Ga": 29.5, "Al": 20.5}}, "ground_state": {"method": "r²SCAN", "program": "our DFT code", "energy_above_hull_meV_per_atom": 0, "magnetic_order": "none"}, "notes_on_the_results": {"notes": ["The remaining notes are on the crystal's structure and ground state.", "In r²SCAN, a gap as narrow as this crystal's is often half the real one, or less."]}, "run_times": {"this_property": ["Our DFT code, r²SCAN single point with Bader charges (12 atoms, 147 k-points): 40 s on 4 vCPUs (Intel Xeon)."]}}